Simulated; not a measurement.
{"formula": "TeS", "space_group": "P1", "property": "orbital make-up of the electronic states", "method": {"name": "r²SCAN+rVV10, with Löwdin's projections of the states", "program": "our DFT code", "known_error": "In our tests on 61 crystals, our DFT code and VASP agreed within 0.05 eV on a centre and 1 point on a share nine times in ten, but another choice of orbitals often changes a share by 10 to 60% of itself, and typically moves a centre by 0.1 eV, or by 0.3 for an early metal's d and 0.7 for a metal's p."}, "notes": ["Our DFT code projects the states on free atoms' orbitals, made orthogonal by Löwdin's method, and our own script averages over energy, so counts and shares are approximate.", "A shell's centre is the mean energy of the middle 80% of its filled states, over all its element's atoms, and its marks are the means around their 10% and 90% points. Its count includes its share of the bonds, so a formally empty shell has one too.", "Energies are from the valence-band top, and states are counted down to −17 eV. A shell may have gaps between its marks, so its centre is a mean and needn't be a level. Weight in a distant band can pull a mark far out, and the centre too.", "The shares of the highest filled and the lowest empty state are means over any states that are degenerate with them. Those within 0.3 eV can differ, since a flatter band nearby can outweigh that state.", "The rest of the states lies in shells that aren't named, such as most elements' outer s, or in no orbital, as between the atoms.", "These states are calculated without spin–orbit coupling, which would split Te 5p.", "The remaining notes are on the crystal's structure and ground state.", "Without spin–orbit coupling, a narrow gap in r²SCAN+rVV10 of a compound of Sb, Te, Hg or Tl can be too wide as well as too narrow.", "With spin–orbit coupling a gap in r²SCAN+rVV10 is usually too narrow, so it needn't be nearer the real one than the gap without."], "values": {"filled_shells": {"Te 5s": {"electrons_per_atom": 1.9, "centre_eV": -11.01, "lower_mark_eV": -13.9, "upper_mark_eV": -5.6}, "Te 5p": {"electrons_per_atom": 3.8, "centre_eV": -2.96, "lower_mark_eV": -7.4, "upper_mark_eV": -0.7}, "S 3p": {"electrons_per_atom": 4.3, "centre_eV": -3.64, "lower_mark_eV": -7.8, "upper_mark_eV": -1.0}}, "shares_within_0.3_eV_of_the_valence_band_top_percent": {"S 3p": 51, "Te 5p": 41, "Te 5s": 4, "the rest": 4}, "shares_within_0.3_eV_of_the_conduction_band_bottom_percent": {"Te 5p": 67, "S 3p": 19, "Te 5s": 2, "the rest": 12}, "shares_of_the_highest_filled_state_percent": {"S 3p": 58, "Te 5p": 34, "Te 5s": 6, "the rest": 3}, "shares_of_the_lowest_empty_state_percent": {"Te 5p": 70, "S 3p": 16, "Te 5s": 1, "the rest": 13}}, "structure": {"cell": {"a": 4.274, "b": 4.384, "c": 10.332, "alpha": 89.4, "beta": 89.12, "gamma": 62.41}, "sites": [["Te", "1a", 0, 0, 0], ["Te", "1a", 0.0013, 1.0016, 0.524], ["Te", "1a", 0.7335, 0.7283, 0.3352], ["S", "1a", 0.5356, 0.1928, 0.1678], ["S", "1a", 0.5262, 0.2045, 0.6948], ["S", "1a", 0.725, 0.8136, 0.8319]], "relaxed_in": "r²SCAN+rVV10", "starting_structure": "a guess, made by putting other elements into another crystal's structure, and relaxing or resizing it with learned potentials"}, "ground_state": {"method": "r²SCAN+rVV10", "program": "our DFT code", "energy_above_hull_meV_per_atom": 38, "magnetic_order": "none"}, "run_times": {"this_property": ["Our DFT code, r²SCAN+rVV10 single point with density of states (6 atoms, 147 k-points, 1,260-point k-mesh for the density of states): 37 s on 16 vCPUs (AMD EPYC)."]}}